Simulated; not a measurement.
{"formula": "Fr2HBr", "space_group": "R-3m", "property": "effective masses", "method": {"name": "r²SCAN+rVV10 without spin–orbit coupling or phonons, as the bare bands' conductivity masses, averaged over each edge's carriers at 300 K", "program": "The DFT code and BoltzTraP2 26.3.1"}, "notes": ["A carrier's mass is the harmonic mean over directions.", "The distance to the next band is the least at one k-point, among the states within 0.1 eV of the edge.", "Spin–orbit coupling on its heavy atoms can change the masses markedly.", "Coordinates of k are in the reciprocal axes of the conventional cell.", "The remaining notes are on the crystal's structure and ground state.", "Nearly all the compounds of Fr from which the hull is built are copies of like elements' compounds, so a missing competing phase is likelier than usual.", "The gap in r²SCAN+rVV10 is typically 20 to 30% too narrow, by our tests."], "caution": "Some of these results are doubtful; see the notes after them.", "structure": {"cell": {"a": 4.835, "c": 24.338}, "sites": [["Fr", "6c", 0, 0, 0.2625], ["H", "3a", 0, 0, 0], ["Br", "3b", 0, 0, 0.5]], "relaxed_in": "r²SCAN+rVV10", "starting_structure": "a guess, made by putting other elements into another crystal's structure, with its cell estimated from like compounds, by learned potentials and a fit to DFT's volumes"}, "values": {"electron_mass_mₑ": 0.46, "electron_masses_by_direction_mₑ": {"in the ab plane": 0.44, "along c": 0.51}, "electron_density_of_states_mass_mₑ": 0.45, "effective_density_of_conduction_states_at_300_K_per_cm3": 7.6e+18, "conduction_bottom_at": "zone-boundary point k = (0, 0, 1.5)", "distance_to_the_next_conduction_band_eV": 1.53, "hole_mass_mₑ": 4.9, "hole_masses_by_direction_mₑ": {"in the ab plane": 4.2, "along c": 7.5}, "hole_density_of_states_mass_mₑ": 12, "effective_density_of_valence_states_at_300_K_per_cm3": 1e+21, "valence_top_at": "zone-boundary point k = (0.5, 0, 0.5)", "distance_to_the_next_valence_band_eV": 1.75}, "ground_state": {"method": "r²SCAN+rVV10", "program": "dft", "energy_above_hull_meV_per_atom": 41, "magnetic_order": "none"}, "notes_on_the_results": {"on_the_method": {"known_error": "We have no test on bands as narrow as its holes', whose masses depend strongly on the functional, and whose real carriers often hop as small polarons, while in our tests the electrons' masses of 12 semiconductors were 8% off HSE06's."}}, "run_times": {"this_property": ["r²SCAN+rVV10 single point with band energies, 2 runs (4 atoms, 64 k-points): 13 s (bands at 97 k-points) and 15 s (bands at 48 k-points) on 4 vCPUs (Intel Xeon).", "r²SCAN+rVV10 single point with band energies, 3 runs (4 atoms, 64 k-points): from 6 s to 16 s (both of those: bands at 320 k-points) on 16 vCPUs, summing to 30 s.", "BoltzTraP2, band interpolation and Boltzmann transport (4 atoms, 2 bands, 387 irreducible k-points): 4 s on 4 vCPUs (Intel Xeon).", "Together these used 10 vCPU-minutes."]}}